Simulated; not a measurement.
{"material": "P31c Si₃N₄(10-10) on F-43m CdTe(110)", "family": "junctions of semiconductors and insulators", "design": {"substrate": "CdTe", "film": "Si3N4 P31c", "fit": 1}, "method": "One abrupt interface between two stoichiometric slabs in vacuum, at 0 K, with the film strained to the substrate. Indices are on the axes of each space group's standard setting. Each crystal was relaxed beforehand in r²SCAN+rVV10 in VASP. The learned potential PET-MAD ranked its faces and endings, and with D3 chose the arrangement, and but for magnetic metals and some other magnets set the film's thinning and inner displacements and each slab's far face, which DFT holds as they are. r²SCAN+rVV10 in our DFT code (PAW, 480 eV, dipole correction) relaxed up to 6 Å on each side of the interface, and the same atoms of each slab alone, for up to three pairs of endings. The values are those of the pair with the highest work of separation less the cost of its two cuts, which is the potential's less what the bare slabs gain in DFT. Band edges are those of the unstrained bulk crystals in HSE06, plus any spin–orbit shift from r²SCAN in VASP, lined up by the atoms' potentials in each slab's middle, and followed to the interface along any field there.", "check_against_measurements": {"summary": "The valence offsets were compared with published measurements on 103 pairs, whatever face was measured, and the conduction offsets on 40, many of them derived from measured gaps. They were 0.91 and 0.93 eV off (root mean square). Half of the valence offsets were within 0.38 eV, but 19 missed by over 1 eV, and the worst by 3.9 eV. Sorted afterwards, those with a face that is said to be made neutral by a partly filled plane, or with a warning of a field, did no better than predicting no change, and those with a gap of over 6 eV were about 1.2 eV off. The work and the dipole are unchecked. About a fifth of the library was added after this comparison: most of its magnets, ordered alloys and semimetals, every crystal of over 24 atoms, and those with Pr, Nd or a noble gas.", "properties": {"valence offset": {"bar": "missed, with a mean error in a change of 0.92 eV, against a bar of 0.35 and 1.76 for predicting no change", "least_change_taken_as_resolved": "0.95 eV"}, "conduction offset": {"bar": "missed, with a mean error in a change of 0.70 eV, against a bar of 0.35 and 1.42 for predicting no change", "least_change_taken_as_resolved": "0.95 eV"}}}, "known_limit": "Our DFT code often warns that a k-mesh, which is shifted off Γ, lacks the crystal's symmetry. For 107 bulk crystals with that warning, the HSE06 gaps were within 0.1 eV of VASP's. Its effect on the slabs is untested.", "warnings": ["Only those faces of Si₃N₄ that have small cells were tried, so it may have one of lower energy.", "Nothing tests how far the two crystals would react in time, or whether this interface could be grown. Other faces, endings or oxygen contents can give very different values."], "caution": "Some of these results are doubtful; see the notes after them.", "substrate": {"formula": "CdTe", "space_group": "F-43m", "lattice_lengths_A": [6.527, 6.527, 6.527], "face": "(110)", "cells_in_the_ending": 1, "outer_planes_before_relaxing": "CdTe, CdTe at 2.3 Å", "on_the_relaxed_bare_face": "each element's outermost atom lies at a depth of 0.0 Å for Te and 0.8 Å for Cd", "hse06_gap_eV": 1.29, "r2scan_rvv10_gap_without_spin_orbit_coupling_eV": 1.17, "spin_orbit_coupling_included": true, "bare_ionisation_energy_eV": 5.45, "bare_electron_affinity_eV": 4.16}, "film": {"formula": "Si3N4", "space_group": "P31c", "lattice_lengths_A": [7.744, 7.744, 5.614], "face": "(10-10)", "cells_in_the_ending": 1, "outer_planes_before_relaxing": "Si, SiN at 0.7 Å, N₄ at 1.2 Å, Si at 1.7 Å (the cut goes through a plane of Si₂, and leaves it partly filled, with Si)", "on_the_relaxed_bare_face": "each element's outermost atom lies at a depth of 0.0 Å for Si and 0.2 Å for N", "note": "The lattice lengths are the unstrained crystal's, and the bare levels the strained film's.", "hse06_gap_eV": 6.14, "r2scan_rvv10_gap_without_spin_orbit_coupling_eV": 5.31, "spin_orbit_coupling_included": false, "bare_ionisation_energy_eV": 6.75, "bare_electron_affinity_eV": 0.61}, "fit": "2 cells of Si₃N₄(10-10) on 3 of CdTe(110), with [1-210] along [1-1-2], in 90.4 Å² and 228 atoms; the film is strained by +3.2% and +0.7% in the plane and −1.3% along its normal", "values": {"valence_offset_eV": -1.5, "conduction_offset_eV": 3.35, "work_of_separation_J_per_m2": 0.8, "shortest_distance_across_A": 2.18, "interface_dipole_eV": -0.2, "alignment": "straddling (type I), with the lower conduction edge in CdTe and the higher valence edge in CdTe"}, "standard_errors": {}, "definitions": {"valence_offset_eV": "The film's valence edge less the substrate's.", "conduction_offset_eV": "The film's conduction edge less the substrate's.", "work_of_separation_J_per_m2": "The energy to part the interface into two relaxed slabs, with the film still strained.", "shortest_distance_across_A": "The shortest distance between an atom of the substrate and one of the film.", "interface_dipole_eV": "How far joining raises the film's levels against the substrate's, from where a common vacuum level puts them."}, "search": ["the learned potential PET-MAD, with D3's dispersion, relaxed 64 placings of 2 pairs of endings, and has a work of separation of 0.93 J/m² for this one", "CdTe ends, before relaxing and in one cell of its face, in CdTe, CdTe at 2.3 Å", "Si₃N₄ ends, before relaxing and in one cell of its face, in Si, SiN at 0.7 Å, N₄ at 1.2 Å, Si at 1.7 Å (the cut goes through a plane of Si₂, and leaves it partly filled, with Si)"], "other_endings": ["in the same DFT with Si₃N₄ ending in N₂, Si₂N at 0.5 Å, Si at 1.1 Å, Si at 1.7 Å (the cut goes through a plane of N₄, and leaves it partly filled, with N₂), which ranks 0.39 J/m² behind: valence offset −1.29 eV, conduction offset +3.57 eV, dipole +2.18 eV and work of separation 0.93 J/m², with a bare ionisation energy of 8.92 eV for Si₃N₄ and N–Te nearest across (its joined cell's furthest atom, of Cd, moved 2.11 Å; less sure, for states deep in a bare slab's gap, a rearranged joined cell, a rearranged bare slab and the start of a reaction or of mixing)"], "bonding": "shortest distance across 2.18 Å (N–Cd, the film's atom first); contacts within 1.17 times their covalent radii and 0.7 Å of both atoms' shortest: N–Cd 3.3 per nm² at 2.18–2.25 Å, Si–Te 2.2 per nm² at 2.51–2.53 Å", "structure": {"cell_A": [[4.615, 6.527, 0.0], [-9.23, 6.527, 0.0], [0.0, 0.0, 56.0]], "symbols": "Cd Te Cd Te Cd Te Cd Te Cd Te Cd Te Cd Te Cd Te Cd Te Cd Te Cd Te Cd Te Cd Te Cd Te Cd Te Cd Te Cd Te Cd Te Cd Te Cd Te Cd Te Cd Te Cd Te Cd Te Cd Te Cd Te Cd Te Cd Te Cd Te Cd Te Si Si N N N N N Si Si Si Si N N N N N N Si Si Si Si N N N N N Si Si Si Si N N N N N Si Si Si Si N N N N N N Si Si Si Si N N N N N Si Si Si Si N N N N N Si Si Si Si N N N N N N Si Si Si Si N N N N N Si Si Si Si N N N N N Si Si Si Si N N N N N N Si Si Si Si N N N N N Si Si Si Si N N N N N Si Si Si Si N N N N N N Si Si Si Si N N N N N Si Si Si Si N N N N N Si Si Si Si N N N N N N Si Si Si Si N N N N N Si Si", "substrate_atoms": 60, "positions_from_the_learned_potential_A": [[-2.31, 10.26, 7.95], [-4.62, 11.57, 7.15], [-4.62, 6.46, 9.57], [-2.31, 8.11, 9.7], [-2.31, 9.79, 11.96], [-4.62, 11.42, 11.96], [-4.62, 13.05, 14.27], [-2.31, 8.16, 14.27], [-2.31, 9.79, 16.57], [-4.62, 11.42, 16.57], [-4.62, 6.53, 18.88], [-2.31, 8.16, 18.88], [-2.31, 9.79, 21.19], [-4.62, 11.42, 21.19], [-4.62, 6.53, 23.5], [-2.31, 8.16, 23.5], [-2.03, 9.82, 25.86], [-4.56, 11.1, 25.48], [-4.74, 7.1, 28.83], [-2.01, 7.72, 27.74], [2.3, 3.73, 7.95], [-0.0, 5.04, 7.15], [-4.62, 12.99, 9.57], [-6.93, 8.11, 9.7], [2.31, 3.26, 11.96], [0.0, 4.9, 11.96], [0.0, 6.53, 14.27], [-6.92, 8.16, 14.27], [2.31, 3.26, 16.57], [0.0, 4.9, 16.57], [0.0, 0.0, 18.88], [-6.92, 8.16, 18.88], [-6.92, 9.79, 21.19], [0.0, 4.9, 21.19], [0.0, 0.0, 23.5], [-6.92, 8.16, 23.5], [2.12, 3.31, 25.73], [0.02, 5.1, 25.92], [4.33, 6.27, 27.6], [-7.34, 8.19, 27.98], [-2.31, 3.73, 7.95], [-4.62, 5.04, 7.15], [-0.0, 6.46, 9.57], [2.3, 8.11, 9.7], [-2.31, 3.26, 11.96], [-4.62, 4.9, 11.96], [-4.62, 6.53, 14.27], [2.31, 8.16, 14.27], [-2.31, 3.26, 16.57], [-4.62, 4.9, 16.57], [0.0, 6.53, 18.88], [2.31, 8.16, 18.88], [-2.31, 3.26, 21.19], [-4.62, 4.9, 21.19], [0.0, 6.53, 23.5], [2.31, 8.16, 23.5], [-2.31, 3.6, 25.71], [-4.64, 5.22, 26.03], [0.45, 3.46, 29.55], [2.06, 8.03, 27.57], [1.42, 6.96, 48.85], [-9.09, 6.57, 48.23], [-4.36, 11.43, 48.72], [2.99, 6.91, 48.41], [-7.9, 7.59, 48.59], [-4.23, 8.96, 48.41], [2.28, 3.58, 48.04], [-5.32, 10.23, 47.8], [1.11, 4.57, 47.29], [2.86, 6.94, 46.59], [-7.67, 8.63, 47.33], [0.25, 3.21, 46.64], [-0.11, 0.12, 46.44], [-4.99, 10.5, 46.14], [1.86, 5.63, 46.13], [-6.99, 5.2, 46.14], [-6.54, 8.13, 46.02], [-1.23, 3.24, 45.73], [-4.04, 11.85, 45.62], [-5.79, 9.4, 45.08], [1.69, 5.35, 44.45], [-4.6, 8.64, 44.07], [2.35, 3.78, 44.09], [-1.12, 2.86, 44.0], [-3.93, 11.88, 43.91], [2.66, 6.55, 43.6], [-2.3, 1.73, 43.36], [-0.57, 4.17, 42.99], [4.04, 5.81, 42.79], [2.31, 3.36, 42.41], [-6.57, 8.18, 42.18], [0.68, 3.72, 41.87], [-5.74, 11.02, 41.78], [-6.88, 5.45, 41.68], [0.01, 0.48, 41.65], [-7.53, 7.02, 41.28], [-1.2, 1.27, 40.67], [0.54, 3.75, 40.13], [3.34, 4.88, 40.09], [2.58, 6.46, 39.88], [2.21, 3.62, 39.59], [-7.34, 7.28, 39.58], [-0.41, 2.39, 39.58], [-4.71, 8.52, 39.56], [-4.34, 11.35, 39.27], [1.04, 6.51, 39.06], [-6.38, 8.64, 39.02], [-8.12, 6.17, 38.48], [-0.6, 2.12, 37.87], [-6.91, 5.37, 37.5], [0.05, 0.55, 37.47], [1.19, 6.12, 37.38], [-6.24, 8.62, 37.29], [0.36, 3.29, 36.98], [0.01, 5.0, 36.74], [1.73, 7.44, 36.36], [1.74, 2.54, 36.17], [0.01, 0.1, 35.79], [-4.26, 11.45, 35.55], [3.0, 7.0, 35.27], [-8.03, 7.76, 35.15], [-4.59, 8.69, 35.07], [2.3, 3.74, 35.05], [-5.24, 10.26, 34.68], [1.1, 4.52, 34.04], [2.86, 7.03, 33.53], [1.07, 1.62, 33.43], [0.28, 3.19, 33.2], [-0.08, 0.34, 33.04], [-5.06, 10.55, 33.01], [1.92, 5.66, 33.02], [-7.02, 5.09, 32.71], [-6.69, 8.17, 32.49], [-1.28, 3.25, 32.3], [-4.1, 11.88, 32.5], [-5.81, 9.53, 31.8], [1.69, 5.46, 31.31], [-4.63, 8.45, 31.12], [2.7, 4.12, 30.69], [-1.25, 2.78, 30.67], [-3.94, 11.81, 30.78], [2.67, 6.59, 30.49], [-2.37, 1.69, 30.07], [3.8, 5.38, 29.91], [-3.2, 10.23, 48.85], [-4.48, 3.31, 48.23], [0.25, 8.17, 48.72], [-1.62, 10.17, 48.41], [-3.29, 4.33, 48.59], [0.38, 5.7, 48.41], [-2.34, 6.84, 48.04], [-0.71, 6.96, 47.8], [-3.51, 7.83, 47.29], [-1.76, 10.2, 46.59], [-3.05, 5.37, 47.33], [-4.36, 6.47, 46.64], [-4.73, 3.38, 46.44], [-0.37, 7.23, 46.14], [-2.76, 8.89, 46.13], [-2.37, 1.94, 46.14], [-1.92, 4.86, 46.02], [-5.85, 6.51, 45.73], [0.57, 8.58, 45.62], [-1.18, 6.14, 45.08], [-2.92, 8.62, 44.45], [0.01, 5.37, 44.07], [-2.26, 7.05, 44.09], [-5.74, 6.12, 44.0], [0.69, 8.62, 43.91], [-1.95, 9.81, 43.6], [-6.92, 5.0, 43.36], [-5.19, 7.44, 42.99], [-0.57, 9.07, 42.79], [-2.3, 6.63, 42.41], [-1.95, 4.92, 42.18], [-3.93, 6.98, 41.87], [-1.12, 7.76, 41.78], [-2.26, 2.18, 41.68], [-4.61, 3.74, 41.65], [-2.91, 3.75, 41.28], [-5.82, 4.54, 40.67], [-4.07, 7.01, 40.13], [-1.27, 8.14, 40.09], [-2.03, 9.72, 39.88], [-2.41, 6.88, 39.59], [-2.72, 4.02, 39.58], [-5.02, 5.65, 39.58], [-0.1, 5.25, 39.56], [0.27, 8.09, 39.27], [-3.58, 9.77, 39.06], [-1.77, 5.38, 39.02], [-3.51, 2.9, 38.48], [-5.22, 5.39, 37.87], [-2.3, 2.11, 37.5], [-4.57, 3.82, 37.47], [-3.43, 9.39, 37.38], [-1.62, 5.36, 37.29], [-4.26, 6.55, 36.98], [-4.61, 8.26, 36.74], [-2.88, 10.7, 36.36], [-2.88, 5.81, 36.17], [-4.61, 3.36, 35.79], [0.36, 8.18, 35.55], [-1.61, 10.29, 35.25], [-3.46, 4.53, 35.13], [0.04, 5.43, 35.07], [-2.28, 7.01, 35.08], [-0.6, 7.0, 34.65], [-3.48, 7.79, 34.1], [-1.73, 10.26, 33.52], [-3.58, 4.9, 33.42], [-4.26, 6.52, 33.16], [-4.69, 3.6, 32.97], [-0.38, 7.25, 32.98], [-2.69, 8.9, 33.08], [-2.4, 2.0, 32.96], [-2.05, 4.83, 32.58], [-5.42, 7.02, 31.91], [0.56, 8.6, 32.42], [-1.12, 6.11, 31.78], [-2.96, 8.58, 31.42], [0.09, 5.35, 30.89], [-2.01, 7.26, 30.84], [-5.64, 5.99, 30.57], [0.58, 8.52, 30.64], [-2.05, 9.75, 30.5], [-6.85, 4.89, 30.9], [-1.02, 8.44, 29.97]], "relaxed_positions_A": [[-2.31, 10.26, 7.95], [-4.62, 11.57, 7.15], [-4.62, 6.46, 9.57], [-2.31, 8.11, 9.7], [-2.31, 9.79, 11.96], [-4.62, 11.42, 11.96], [-4.62, 13.05, 14.27], [-2.31, 8.16, 14.27], [-2.31, 9.79, 16.57], [-4.62, 11.42, 16.57], [-4.62, 6.53, 18.88], [-2.31, 8.16, 18.88], [-2.31, 9.79, 21.19], [-4.62, 11.42, 21.19], [-4.62, 6.53, 23.5], [-2.31, 8.16, 23.5], [-2.08, 9.87, 25.77], [-4.59, 11.24, 25.75], [-4.62, 6.94, 28.68], [-2.01, 7.72, 27.58], [2.3, 3.73, 7.95], [-0.0, 5.04, 7.15], [-4.62, 12.99, 9.57], [-6.93, 8.11, 9.7], [2.31, 3.26, 11.96], [0.0, 4.9, 11.96], [0.0, 6.53, 14.27], [-6.92, 8.16, 14.27], [2.31, 3.26, 16.57], [0.0, 4.9, 16.57], [0.0, 0.0, 18.88], [-6.92, 8.16, 18.88], [-6.92, 9.79, 21.19], [0.0, 4.9, 21.19], [0.0, 0.0, 23.5], [-6.92, 8.16, 23.5], [2.15, 3.32, 25.69], [-0.01, 5.0, 25.98], [4.54, 7.1, 27.1], [-7.23, 8.48, 28.15], [-2.31, 3.73, 7.95], [-4.62, 5.04, 7.15], [-0.0, 6.46, 9.57], [2.3, 8.11, 9.7], [-2.31, 3.26, 11.96], [-4.62, 4.9, 11.96], [-4.62, 6.53, 14.27], [2.31, 8.16, 14.27], [-2.31, 3.26, 16.57], [-4.62, 4.9, 16.57], [0.0, 6.53, 18.88], [2.31, 8.16, 18.88], [-2.31, 3.26, 21.19], [-4.62, 4.9, 21.19], [0.0, 6.53, 23.5], [2.31, 8.16, 23.5], [-2.38, 3.63, 25.59], [-4.68, 5.23, 26.03], [-0.02, 3.88, 29.02], [1.93, 8.0, 27.4], [1.42, 6.96, 48.72], [-9.1, 6.57, 48.1], [-4.37, 11.43, 48.59], [2.99, 6.91, 48.28], [-7.91, 7.59, 48.45], [-4.24, 8.96, 48.27], [2.28, 3.57, 47.91], [-5.33, 10.23, 47.67], [1.1, 4.56, 47.16], [2.85, 6.94, 46.45], [-7.67, 8.63, 47.2], [0.25, 3.21, 46.51], [-0.11, 0.12, 46.3], [-4.99, 10.49, 46.0], [1.86, 5.63, 45.99], [-6.99, 5.2, 46.0], [-6.54, 8.12, 45.88], [-1.23, 3.24, 45.6], [-4.05, 11.84, 45.48], [-5.79, 9.4, 44.94], [1.69, 5.35, 44.31], [-4.61, 8.63, 43.93], [2.35, 3.78, 43.95], [-1.12, 2.86, 43.86], [-3.93, 11.88, 43.77], [2.66, 6.55, 43.46], [-2.3, 1.73, 43.23], [-0.57, 4.17, 42.85], [4.04, 5.81, 42.65], [2.31, 3.36, 42.28], [-6.57, 8.18, 42.04], [0.68, 3.72, 41.73], [-5.74, 11.02, 41.64], [-6.88, 5.45, 41.54], [0.01, 0.48, 41.52], [-7.53, 7.02, 41.14], [-1.2, 1.27, 40.54], [0.54, 3.74, 40.0], [3.34, 4.88, 39.96], [2.58, 6.46, 39.75], [2.21, 3.62, 39.46], [-7.34, 7.28, 39.44], [-0.41, 2.39, 39.44], [-4.72, 8.51, 39.42], [-4.35, 11.35, 39.13], [1.04, 6.51, 38.92], [-6.38, 8.64, 38.88], [-8.12, 6.16, 38.34], [-0.61, 2.12, 37.74], [-6.92, 5.37, 37.36], [0.05, 0.55, 37.34], [1.18, 6.12, 37.24], [-6.24, 8.62, 37.15], [0.35, 3.28, 36.84], [0.0, 4.99, 36.6], [1.73, 7.44, 36.23], [1.73, 2.54, 36.03], [0.0, 0.1, 35.65], [-4.26, 11.44, 35.42], [2.99, 6.99, 35.11], [-8.06, 7.77, 34.99], [-4.59, 8.69, 34.93], [2.3, 3.73, 34.89], [-5.24, 10.26, 34.55], [1.09, 4.52, 33.89], [2.85, 7.03, 33.38], [1.06, 1.62, 33.28], [0.28, 3.2, 33.01], [-0.08, 0.34, 32.85], [-5.05, 10.56, 32.88], [1.9, 5.66, 32.85], [-7.01, 5.07, 32.54], [-6.69, 8.15, 32.35], [-1.27, 3.25, 32.11], [-4.07, 11.88, 32.38], [-5.8, 9.51, 31.7], [1.62, 5.45, 31.15], [-4.63, 8.46, 30.99], [2.72, 4.14, 30.61], [-1.27, 2.82, 30.45], [-3.9, 11.83, 30.57], [2.64, 6.59, 30.24], [-2.42, 1.73, 29.88], [3.76, 5.37, 30.06], [-3.2, 10.22, 48.72], [-4.48, 3.31, 48.1], [0.25, 8.16, 48.59], [-1.63, 10.17, 48.28], [-3.29, 4.32, 48.45], [0.38, 5.69, 48.27], [-2.34, 6.84, 47.91], [-0.71, 6.96, 47.67], [-3.51, 7.83, 47.16], [-1.76, 10.2, 46.45], [-3.05, 5.36, 47.2], [-4.36, 6.47, 46.51], [-4.73, 3.38, 46.3], [-0.37, 7.23, 46.0], [-2.76, 8.89, 45.99], [-2.38, 1.94, 46.0], [-1.92, 4.86, 45.88], [-5.85, 6.51, 45.6], [0.57, 8.58, 45.48], [-1.18, 6.14, 44.94], [-2.92, 8.62, 44.31], [0.01, 5.37, 43.93], [-2.27, 7.05, 43.95], [-5.74, 6.12, 43.86], [0.68, 8.62, 43.77], [-1.95, 9.81, 43.46], [-6.92, 4.99, 43.23], [-5.19, 7.44, 42.85], [-0.57, 9.07, 42.65], [-2.3, 6.63, 42.28], [-1.95, 4.92, 42.04], [-3.93, 6.98, 41.73], [-1.12, 7.76, 41.64], [-2.27, 2.18, 41.54], [-4.61, 3.74, 41.52], [-2.91, 3.75, 41.14], [-5.82, 4.53, 40.54], [-4.07, 7.01, 40.0], [-1.27, 8.14, 39.96], [-2.04, 9.72, 39.75], [-2.41, 6.88, 39.46], [-2.72, 4.02, 39.44], [-5.03, 5.65, 39.44], [-0.1, 5.25, 39.42], [0.27, 8.09, 39.13], [-3.58, 9.77, 38.92], [-1.77, 5.37, 38.88], [-3.51, 2.9, 38.34], [-5.22, 5.38, 37.74], [-2.3, 2.11, 37.36], [-4.57, 3.82, 37.34], [-3.43, 9.39, 37.24], [-1.62, 5.35, 37.15], [-4.26, 6.55, 36.84], [-4.61, 8.26, 36.6], [-2.88, 10.7, 36.23], [-2.88, 5.81, 36.03], [-4.61, 3.36, 35.65], [0.35, 8.18, 35.42], [-1.62, 10.3, 35.11], [-3.47, 4.53, 34.99], [0.04, 5.42, 34.92], [-2.28, 7.0, 34.94], [-0.6, 7.0, 34.52], [-3.48, 7.78, 33.96], [-1.72, 10.24, 33.38], [-3.57, 4.89, 33.28], [-4.25, 6.51, 33.01], [-4.69, 3.59, 32.82], [-0.39, 7.25, 32.83], [-2.69, 8.9, 32.94], [-2.39, 1.99, 32.75], [-2.05, 4.82, 32.41], [-5.4, 7.02, 31.76], [0.55, 8.6, 32.26], [-1.15, 6.13, 31.65], [-2.97, 8.59, 31.28], [0.04, 5.39, 30.7], [-2.04, 7.26, 30.7], [-5.6, 5.98, 30.42], [0.56, 8.5, 30.48], [-2.05, 9.75, 30.35], [-6.79, 4.87, 30.75], [-1.04, 8.42, 29.81]], "largest_force_eV_per_A": 0.073}, "notes_on_the_results": {"warnings": ["Alone, the slab of Si₃N₄ has states deep in its gap, as a face that isn't fully reconstructed does. Its bare levels, the dipole and the work may therefore be far from a real surface's, and so may the line-up where the crystals hardly bond.", "The joined cell has rearranged, moving an atom of Cd in CdTe by 2.8 Å, and another search could end elsewhere."]}, "run_times": ["structure search with the learned potential PET-MAD and D3 (228 atoms): 956 s on 16 vCPUs (Intel Xeon).", "r²SCAN+rVV10 potentials and edges of a bulk crystal in our DFT code, 2 runs (2 to 28 atoms): 4 to 8 s each on 16 vCPUs (AMD EPYC).", "HSE06 band edges of a bulk crystal in our DFT code, 2 runs (2 to 28 atoms): 9 to 12 s each on 16 vCPUs (AMD EPYC).", "r²SCAN+rVV10 relaxation of a slab in our DFT code, 6 runs (60 to 228 atoms): 31 to 2,691 s each on 16 vCPUs (AMD EPYC, Intel Xeon).", "r²SCAN+rVV10 single point of a slab in our DFT code, 5 runs (60 to 228 atoms): 34 to 365 s each on 16 vCPUs (AMD EPYC)."]}